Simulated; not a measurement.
{"series": "Adsorption of the hydrides of C, N, O and F on bare β-Ga₂O₃(010)", "what_changes": "the element", "about": "These values are gathered from the members' own records, and the series may have further members that aren't given here. A pair of members is compared in the methods that have both. The methods disagree on it if two put it in opposite orders, each by more than any stated margin, and it's otherwise too close to tell if one is within that margin. Signs are counted likewise. A percentage is null where the mean size is within the margin. Agreement between methods doesn't show that they're right.", "quantities": [{"quantity": "adsorption energy, in eV", "methods_and_checks": ["Plane-wave PAW DFT, with one adsorbate in a periodic slab's cell. A learned potential proposed the poses, r²SCAN+rVV10 relaxed the best, and the other functionals took its lowest structure, which they relaxed again on metals and left as it was elsewhere, so another form may be lower in them. Each value is for the lowest structure found in which the adsorbate stays whole, counted from the clean slab and the free adsorbate, and is negative for binding. A member that reacted in every start, or in effect in its lowest structure, is missing. Reactions weren't searched for and no barrier was calculated, so a member with no remark on a lower product may be only metastable too. Members can also differ in their cell, as each one's coverage shows, and unlike surfaces in their slab's thickness and in how fully they're ended."], "members": [{"member": "CH4", "note": "0.7 per nm²; C partly bonded to the surface's Ga at 2.59 Å; counted from a metastable form of the clean slab", "r²SCAN+rVV10": -0.38, "rev-vdW-DF2": -0.25, "RPBE-D3": -0.21, "HSE06-D3": -0.34, "ωB97M-V": -0.36}, {"member": "NH3", "note": "0.7 per nm²; N bonded to the surface's Ga at 2.00 Å, hydrogen-bonded; counted from a metastable form of the clean slab", "r²SCAN+rVV10": -2.01, "rev-vdW-DF2": -1.82, "RPBE-D3": -1.67, "HSE06-D3": -1.96, "ωB97M-V": -1.96}, {"member": "H2O", "note": "0.7 per nm²; O bonded to the surface's Ga at 1.94 Å, hydrogen-bonded; counted from a metastable form of the clean slab", "r²SCAN+rVV10": -1.75, "rev-vdW-DF2": -1.53, "RPBE-D3": -1.33, "HSE06-D3": -1.65, "ωB97M-V": -1.65}], "agreement": {"margin": 0.05, "all methods": {"on_each_member's_sign": {"agree": 3, "disagree": 0}, "on_each_pair's_order": {"agree": 3, "disagree": 0}}, "rev-vdW-DF2 against r²SCAN+rVV10": {"on_each_member's_sign": {"agree": 3, "disagree": 0}, "on_each_pair's_order": {"agree": 3, "disagree": 0}, "mean_difference": 0.18, "mean_absolute_difference_as_percent_of_the_mean_size": 13.0, "mean_absolute_difference_in_changes_between_members_as_percent_of_their_mean_size": 5.5}, "RPBE-D3 against r²SCAN+rVV10": {"on_each_member's_sign": {"agree": 3, "disagree": 0}, "on_each_pair's_order": {"agree": 3, "disagree": 0}, "mean_difference": 0.31, "mean_absolute_difference_as_percent_of_the_mean_size": 22.5, "mean_absolute_difference_in_changes_between_members_as_percent_of_their_mean_size": 15.3}, "HSE06-D3 against r²SCAN+rVV10": {"on_each_member's_sign": {"agree": 3, "disagree": 0}, "on_each_pair's_order": {"agree": 3, "disagree": 0}, "mean_difference": 0.0633, "mean_absolute_difference_as_percent_of_the_mean_size": 4.6, "mean_absolute_difference_in_changes_between_members_as_percent_of_their_mean_size": 3.7}, "ωB97M-V against r²SCAN+rVV10": {"on_each_member's_sign": {"agree": 3, "disagree": 0}, "on_each_pair's_order": {"agree": 3, "disagree": 0}, "mean_difference": 0.0567, "mean_absolute_difference_as_percent_of_the_mean_size": 4.1, "mean_absolute_difference_in_changes_between_members_as_percent_of_their_mean_size": 4.9}}}]}